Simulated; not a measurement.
{"material": "P4₂/mnm MoO₂(001) on Fm-3m PbSe(100)", "family": "metals on semiconductors and insulators", "design": {"substrate": "PbSe", "film": "MoO2 P4_2/mnm", "fit": 1}, "method": "One abrupt interface between two stoichiometric slabs in vacuum, at 0 K, with the film strained to the substrate. Indices are on the axes of each space group's standard setting. Each crystal was relaxed beforehand in r²SCAN+rVV10 in VASP. The learned potential PET-MAD ranked its faces and endings, and with D3 chose the arrangement, and but for magnetic metals and some other magnets set the film's thinning and inner displacements and each slab's far face, which DFT holds as they are. r²SCAN+rVV10 in our DFT code (PAW, 480 eV, dipole correction) relaxed up to 6 Å on each side of the interface, and the same atoms of each slab alone, for up to three pairs of endings. The values are those of the pair with the highest work of separation less the cost of its two cuts, which is the potential's. Band edges are those of the unstrained bulk crystals in HSE06, plus any spin–orbit shift, lined up by the atoms' potentials in each slab's middle, and followed to the interface along any field there. The spin–orbit shifts of PbSe are HSE06's own, on that build. They're how far the whole zone's edges move, against the mean potential, when the coupling is turned on.", "check_against_measurements": {"summary": "The barriers were compared with published measurements on 249 pairs, whatever face was measured and with a pair's two barriers related by its measured gap, and were 0.45 eV off for electrons and 0.53 for holes (root mean square), with the largest misses on wide gaps. Their differences between two substrates under one metal beat predicting none, though for electrons only narrowly without the gaps of over 5 eV, but those between two metals on one substrate didn't: they were 0.44 eV off against 0.38, though 70% of those measured at 0.2 eV or more had the right sign. The works were compared with those of 62 pairs, mostly from liquid drops on ceramics or glass and then raised by 28% (the median by which the solid metals' calculated surface energies exceed their liquids' measured surface tensions), and were 0.76 J/m² too high on average, most of all on nitrides, SiC and diamond, and their differences were worse than predicting none (1.04 against 0.54 J/m²). The dipole is unchecked. Where two metals' barriers were calculated to differ by 0.65 eV or more, the measured difference was typically a third of that, so a ranking of metals is the calculation's, and may not hold in real contacts. The 25 electron barriers that were calculated at 0.6 eV or less, with 1.5 eV or more for holes, were 0.5 eV too low on average. About a fifth of the library was added after this comparison: most of its magnets, ordered alloys and semimetals, every crystal of over 24 atoms, and those with Pr, Nd or a noble gas. Eleven electron barriers with those metals, seven of them Cr's, were then 0.77 eV off, or 0.43 without Cr on BN, which was 2.2 eV too low. Three more were stopped unfinished.", "properties": {"electron barrier": {"bar": "missed, with an error in a change of substrate of 0.63 eV, against a bar of 0.40 and 1.31 for predicting no change", "least_change_taken_as_resolved": "0.65 eV"}, "hole barrier": {"bar": "missed, with an error in a change of substrate of 0.80 eV, against a bar of 0.40 and 1.71 for predicting no change", "least_change_taken_as_resolved": "0.8 eV"}}, "failed": {"a barrier's change between two metals on one substrate": "an error of 0.44 eV, against a bar of 0.40 and 0.38 for predicting no change", "work of separation": "an error in a change of 1.04 J/m², against a bar of 0.45 and 0.54 for predicting no change"}}, "warnings": ["MoO₂ is taken to have no magnetic order, and so has no spin here, whether or not r²SCAN would give it a moment.", "Nothing tests how far the two crystals would react in time, or whether this interface could be grown. Other faces, endings or oxygen contents can give very different values."], "caution": "Some of these results are doubtful; see the notes after them.", "substrate": {"formula": "PbSe", "space_group": "Fm-3m", "lattice_lengths_A": [6.145, 6.145, 6.145], "face": "(100)", "cells_in_the_ending": 1, "outer_planes_before_relaxing": "PbSe, PbSe at 3.1 Å", "on_the_relaxed_bare_face": "each element's outermost atom lies at a depth of 0.0 Å for Se and 0.1 Å for Pb", "hse06_gap_eV": 0.15, "r2scan_rvv10_gap_without_spin_orbit_coupling_eV": 0.57, "spin_orbit_coupling_included": true, "bare_ionisation_energy_eV": 4.52, "bare_electron_affinity_eV": 4.37}, "film": {"formula": "MoO2", "space_group": "P4_2/mnm", "lattice_lengths_A": [4.912, 4.912, 2.706], "face": "(001)", "cells_in_the_ending": 1, "outer_planes_before_relaxing": "MoO₂, MoO₂ at 1.4 Å, MoO₂ at 2.7 Å", "on_the_relaxed_bare_face": "each element's outermost atom lies at a depth of 0.0 Å for O and 0.2 Å for Mo", "note": "The lattice lengths are the unstrained crystal's, and the bare levels the strained film's.", "bare_work_function_eV": 4.21}, "fit": "4 cells of MoO₂(001) on 5 of PbSe(100), with [010] along [01-3], in 94.4 Å² and 188 atoms; the film is strained by −1.1% and −1.1% in the plane and +1.4% along its normal", "values": {"electron_barrier_eV": null, "hole_barrier_eV": null, "work_of_separation_J_per_m2": 0.7, "shortest_distance_across_A": 2.5, "interface_dipole_eV": null}, "standard_errors": {"electron_barrier_eV": null, "hole_barrier_eV": null, "interface_dipole_eV": null}, "definitions": {"electron_barrier_eV": "The substrate's conduction edge less the Fermi level.", "hole_barrier_eV": "The Fermi level less the substrate's valence edge.", "work_of_separation_J_per_m2": "The energy to part the interface into two relaxed slabs, with the film still strained.", "shortest_distance_across_A": "The shortest distance between an atom of the substrate and one of the film.", "interface_dipole_eV": "How far joining raises the film's levels against the substrate's, from where a common vacuum level puts them.", "standard_errors": "Rough allowances for tied endings, a field in a slab, charge in r²SCAN's bands or a semimetal's gap on the k-mesh. They aren't statistical, and leave out the method's own error."}, "search": ["the learned potential PET-MAD, with D3's dispersion, relaxed 32 placings, and has a work of separation of 0.62 J/m² for this one", "PbSe ends, before relaxing and in one cell of its face, in PbSe, PbSe at 3.1 Å", "MoO₂ ends, before relaxing and in one cell of its face, in MoO₂, MoO₂ at 1.4 Å, MoO₂ at 2.7 Å"], "other_endings": [], "bonding": "shortest distance across 2.50 Å (O–Pb, the film's atom first); contacts within 1.17 times their covalent radii and 0.7 Å of both atoms' shortest: Mo–Se 2.1 per nm² at 2.74–2.76 Å, Mo–Pb 2.1 per nm² at 3.07–3.13 Å", "structure": {"cell_A": [[4.345, 8.69, 0.0], [-8.69, 4.345, 0.0], [0.0, 0.0, 50.4]], "symbols": "Pb Se Pb Se Pb Se Pb Se Pb Se Pb Se Pb Se Pb Se Pb Se Pb Se Pb Se Pb Se Pb Se Pb Se Pb Se Pb Se Pb Se Pb Se Pb Se Pb Se Pb Se Pb Se Pb Se Pb Se Pb Se Pb Se Pb Se Pb Se Pb Se Pb Se Pb Se Pb Se Pb Se Pb Se Pb Se Pb Se Pb Se Pb Se Pb Se Pb Se Mo O O Mo O O Mo O O Mo O O Mo O O Mo O O Mo O O Mo O O Mo O O Mo O O Mo O O Mo O O Mo O O Mo O O Mo O O Mo O O Mo O O Mo O O Mo O O Mo O O Mo O O Mo O O Mo O O Mo O O Mo O O Mo O O Mo O O Mo O O Mo O O Mo O O Mo O O Mo O O Mo O O Mo O O Mo O O Mo O O", "substrate_atoms": 80, "positions_from_the_learned_potential_A": [[-2.18, 6.52, 7.66], [-4.35, 4.34, 7.64], [-4.35, 4.34, 10.54], [-2.18, 6.51, 10.55], [-2.17, 6.52, 13.75], [-4.35, 4.35, 13.75], [-4.35, 4.35, 16.82], [-2.17, 6.52, 16.82], [-2.17, 6.52, 19.89], [-4.35, 4.35, 19.89], [-4.35, 4.35, 22.96], [-2.17, 6.52, 22.96], [-2.22, 6.54, 26.09], [-4.36, 4.31, 26.09], [-4.34, 4.27, 29.03], [-2.2, 6.56, 28.93], [-2.18, 10.86, 7.66], [-4.35, 8.68, 7.64], [-4.35, 8.69, 10.54], [-2.18, 10.86, 10.55], [-2.17, 10.86, 13.75], [-4.35, 8.69, 13.75], [-4.35, 8.69, 16.82], [-2.17, 10.86, 16.82], [-2.17, 10.86, 19.89], [-4.35, 8.69, 19.89], [-4.35, 8.69, 22.96], [-2.17, 10.86, 22.96], [-2.22, 10.83, 26.05], [-4.37, 8.71, 26.09], [-4.44, 8.61, 29.3], [-2.22, 10.75, 29.32], [-6.52, 6.52, 7.66], [-4.35, 13.03, 7.64], [4.34, 8.69, 10.54], [-6.52, 6.51, 10.55], [-6.52, 6.52, 13.75], [0.0, 0.0, 13.75], [0.0, 0.0, 16.82], [-6.52, 6.52, 16.82], [-6.52, 6.52, 19.89], [0.0, 0.0, 19.89], [0.0, 0.0, 22.96], [-6.52, 6.52, 22.96], [-6.54, 6.51, 26.16], [-4.32, 12.98, 26.09], [-8.6, 4.35, 29.24], [-6.55, 6.46, 29.03], [2.17, 6.52, 7.66], [-0.0, 4.34, 7.64], [-0.0, 4.34, 10.54], [2.17, 6.51, 10.55], [2.17, 6.52, 13.75], [0.0, 4.35, 13.75], [0.0, 4.35, 16.82], [2.17, 6.52, 16.82], [2.17, 6.52, 19.89], [0.0, 4.35, 19.89], [0.0, 4.35, 22.96], [2.17, 6.52, 22.96], [2.22, 6.52, 26.05], [0.01, 4.38, 26.22], [-0.13, 4.54, 29.12], [2.24, 6.51, 29.25], [-2.18, 2.17, 7.66], [-0.0, 8.68, 7.64], [-0.0, 8.69, 10.54], [-2.18, 2.17, 10.55], [-2.17, 2.17, 13.75], [0.0, 8.69, 13.75], [0.0, 8.69, 16.82], [-2.17, 2.17, 16.82], [-2.17, 2.17, 19.89], [0.0, 8.69, 19.89], [0.0, 8.69, 22.96], [-2.17, 2.17, 22.96], [-2.13, 2.16, 26.1], [0.0, 8.68, 26.12], [0.06, 8.74, 29.01], [-2.18, 2.12, 28.92], [0.12, 3.08, 42.49], [-3.8, 9.01, 42.76], [-6.83, 8.01, 42.75], [-5.31, 8.51, 41.38], [-4.71, 6.69, 41.32], [2.78, 5.99, 41.32], [0.12, 3.08, 40.03], [-3.88, 8.98, 40.04], [-6.74, 8.04, 40.04], [-5.31, 8.51, 38.78], [-4.69, 6.65, 38.6], [2.76, 6.03, 38.6], [0.12, 3.08, 37.19], [-3.9, 8.98, 37.19], [-6.72, 8.04, 37.19], [-5.3, 8.54, 35.69], [-4.71, 6.71, 35.86], [2.76, 6.03, 35.82], [0.13, 3.1, 34.54], [-3.87, 9.02, 34.42], [-6.73, 8.06, 34.45], [-5.29, 8.48, 33.1], [-4.71, 6.65, 33.16], [2.8, 5.98, 33.02], [0.15, 3.14, 31.95], [-3.86, 8.92, 31.71], [-6.77, 8.05, 31.82], [2.29, 7.42, 42.49], [-5.97, 4.67, 42.76], [-4.65, 12.36, 42.75], [-7.49, 4.16, 41.38], [-2.53, 11.04, 41.32], [0.6, 1.64, 41.32], [2.29, 7.42, 40.03], [-6.06, 4.64, 40.04], [-4.56, 12.38, 40.04], [-7.48, 4.16, 38.78], [-2.52, 10.99, 38.6], [0.59, 1.68, 38.6], [2.29, 7.43, 37.19], [-6.07, 4.64, 37.19], [-4.55, 12.39, 37.19], [-7.5, 4.14, 35.69], [-2.52, 10.99, 35.81], [0.6, 1.63, 35.85], [2.29, 7.4, 34.36], [-6.07, 4.62, 34.44], [-4.57, 12.36, 34.4], [-7.51, 4.21, 33.09], [-2.55, 11.06, 33.0], [0.63, 1.7, 33.14], [2.23, 7.39, 31.86], [-6.0, 4.66, 31.79], [-4.63, 12.47, 31.71], [-4.23, 5.25, 42.49], [0.55, 6.84, 42.76], [-2.48, 5.84, 42.75], [-0.97, 6.34, 41.38], [-0.36, 4.52, 41.32], [-1.57, 8.16, 41.32], [-4.22, 5.25, 40.03], [0.46, 6.81, 40.04], [-2.39, 5.86, 40.04], [-0.96, 6.34, 38.78], [-0.35, 4.48, 38.6], [-1.58, 8.2, 38.6], [-4.22, 5.25, 37.19], [0.45, 6.81, 37.19], [-2.38, 5.87, 37.19], [-0.98, 6.38, 35.7], [-0.36, 4.54, 35.85], [-1.59, 8.23, 35.79], [-4.24, 5.23, 34.58], [0.45, 6.83, 34.43], [-2.42, 5.87, 34.48], [-1.0, 6.35, 33.11], [-0.35, 4.52, 33.17], [-1.61, 8.18, 33.05], [-4.23, 5.2, 31.99], [0.42, 6.85, 31.82], [-2.48, 5.79, 31.85], [-2.05, 9.6, 42.49], [-1.63, 2.5, 42.76], [-0.31, 10.18, 42.75], [-3.14, 1.99, 41.38], [1.81, 8.86, 41.32], [-3.74, 3.81, 41.32], [-2.05, 9.6, 40.03], [-1.71, 2.46, 40.04], [-0.22, 10.21, 40.04], [-3.14, 1.99, 38.78], [1.83, 8.82, 38.6], [-3.76, 3.85, 38.6], [-2.05, 9.6, 37.19], [-1.72, 2.46, 37.19], [-0.21, 10.21, 37.19], [-3.12, 1.95, 35.69], [1.83, 8.8, 35.81], [-3.74, 3.79, 35.87], [-2.04, 9.63, 34.34], [-1.68, 2.45, 34.47], [-0.21, 10.2, 34.42], [-3.1, 1.98, 33.09], [1.83, 8.84, 33.08], [-3.76, 3.81, 33.2], [-2.01, 9.64, 31.85], [-1.61, 2.52, 31.86], [-0.18, 10.17, 31.8]], "relaxed_positions_A": [[-2.18, 6.52, 7.66], [-4.35, 4.34, 7.64], [-4.35, 4.34, 10.54], [-2.18, 6.51, 10.55], [-2.17, 6.52, 13.75], [-4.35, 4.35, 13.75], [-4.35, 4.35, 16.82], [-2.17, 6.52, 16.82], [-2.17, 6.52, 19.89], [-4.35, 4.35, 19.89], [-4.35, 4.35, 22.96], [-2.17, 6.52, 22.96], [-2.21, 6.56, 26.08], [-4.36, 4.32, 26.05], [-4.34, 4.3, 28.97], [-2.19, 6.54, 28.95], [-2.18, 10.86, 7.66], [-4.35, 8.68, 7.64], [-4.35, 8.69, 10.54], [-2.18, 10.86, 10.55], [-2.17, 10.86, 13.75], [-4.35, 8.69, 13.75], [-4.35, 8.69, 16.82], [-2.17, 10.86, 16.82], [-2.17, 10.86, 19.89], [-4.35, 8.69, 19.89], [-4.35, 8.69, 22.96], [-2.17, 10.86, 22.96], [-2.22, 10.83, 26.02], [-4.36, 8.7, 26.06], [-4.42, 8.65, 29.29], [-2.22, 10.77, 29.31], [-6.52, 6.52, 7.66], [-4.35, 13.03, 7.64], [4.34, 8.69, 10.54], [-6.52, 6.51, 10.55], [-6.52, 6.52, 13.75], [0.0, 0.0, 13.75], [0.0, 0.0, 16.82], [-6.52, 6.52, 16.82], [-6.52, 6.52, 19.89], [0.0, 0.0, 19.89], [0.0, 0.0, 22.96], [-6.52, 6.52, 22.96], [-6.53, 6.51, 26.15], [-4.32, 12.99, 26.06], [-8.58, 4.31, 29.25], [-6.53, 6.45, 29.08], [2.17, 6.52, 7.66], [-0.0, 4.34, 7.64], [-0.0, 4.34, 10.54], [2.17, 6.51, 10.55], [2.17, 6.52, 13.75], [0.0, 4.35, 13.75], [0.0, 4.35, 16.82], [2.17, 6.52, 16.82], [2.17, 6.52, 19.89], [0.0, 4.35, 19.89], [0.0, 4.35, 22.96], [2.17, 6.52, 22.96], [2.24, 6.53, 26.03], [0.02, 4.36, 26.18], [-0.1, 4.48, 29.05], [2.25, 6.5, 29.24], [-2.18, 2.17, 7.66], [-0.0, 8.68, 7.64], [-0.0, 8.69, 10.54], [-2.18, 2.17, 10.55], [-2.17, 2.17, 13.75], [0.0, 8.69, 13.75], [0.0, 8.69, 16.82], [-2.17, 2.17, 16.82], [-2.17, 2.17, 19.89], [0.0, 8.69, 19.89], [0.0, 8.69, 22.96], [-2.17, 2.17, 22.96], [-2.13, 2.14, 26.09], [0.01, 8.68, 26.09], [0.06, 8.75, 29.02], [-2.18, 2.13, 28.94], [0.12, 3.09, 42.46], [-3.8, 9.03, 42.73], [-6.83, 8.03, 42.73], [-5.32, 8.53, 41.36], [-4.71, 6.71, 41.29], [2.77, 6.0, 41.3], [0.12, 3.09, 40.0], [-3.89, 9.0, 40.01], [-6.74, 8.05, 40.01], [-5.31, 8.52, 38.75], [-4.69, 6.67, 38.57], [2.76, 6.04, 38.57], [0.12, 3.1, 37.16], [-3.9, 9.0, 37.16], [-6.73, 8.06, 37.16], [-5.3, 8.56, 35.69], [-4.71, 6.73, 35.84], [2.76, 6.05, 35.78], [0.13, 3.11, 34.56], [-3.87, 9.02, 34.41], [-6.73, 8.06, 34.44], [-5.3, 8.49, 33.1], [-4.7, 6.66, 33.12], [2.79, 6.0, 33.02], [0.15, 3.15, 31.87], [-3.85, 8.94, 31.7], [-6.77, 8.08, 31.82], [2.29, 7.44, 42.46], [-5.97, 4.68, 42.73], [-4.66, 12.37, 42.73], [-7.49, 4.18, 41.36], [-2.54, 11.05, 41.29], [0.6, 1.66, 41.3], [2.29, 7.44, 40.0], [-6.06, 4.65, 40.01], [-4.57, 12.4, 40.01], [-7.49, 4.18, 38.75], [-2.52, 11.01, 38.57], [0.59, 1.7, 38.57], [2.29, 7.44, 37.16], [-6.07, 4.65, 37.16], [-4.55, 12.4, 37.16], [-7.5, 4.16, 35.69], [-2.52, 11.0, 35.78], [0.6, 1.64, 35.83], [2.29, 7.42, 34.34], [-6.06, 4.66, 34.44], [-4.58, 12.39, 34.41], [-7.5, 4.23, 33.09], [-2.55, 11.07, 33.0], [0.61, 1.72, 33.11], [2.23, 7.41, 31.83], [-6.01, 4.66, 31.81], [-4.63, 12.48, 31.7], [-4.23, 5.27, 42.46], [0.54, 6.86, 42.73], [-2.48, 5.86, 42.73], [-0.97, 6.35, 41.36], [-0.36, 4.53, 41.29], [-1.57, 8.17, 41.3], [-4.23, 5.27, 40.0], [0.46, 6.82, 40.01], [-2.39, 5.88, 40.01], [-0.97, 6.35, 38.75], [-0.35, 4.49, 38.57], [-1.59, 8.21, 38.57], [-4.23, 5.27, 37.16], [0.45, 6.82, 37.16], [-2.38, 5.88, 37.16], [-0.97, 6.39, 35.7], [-0.36, 4.56, 35.84], [-1.6, 8.23, 35.78], [-4.24, 5.25, 34.58], [0.46, 6.85, 34.43], [-2.42, 5.87, 34.47], [-1.0, 6.35, 33.12], [-0.32, 4.53, 33.16], [-1.6, 8.18, 33.05], [-4.24, 5.22, 31.9], [0.43, 6.87, 31.81], [-2.47, 5.77, 31.87], [-2.06, 9.61, 42.46], [-1.63, 2.51, 42.73], [-0.31, 10.2, 42.73], [-3.14, 2.01, 41.36], [1.81, 8.88, 41.29], [-3.74, 3.83, 41.3], [-2.05, 9.61, 40.0], [-1.71, 2.48, 40.01], [-0.22, 10.22, 40.01], [-3.14, 2.01, 38.75], [1.82, 8.84, 38.57], [-3.76, 3.87, 38.57], [-2.05, 9.61, 37.16], [-1.73, 2.48, 37.16], [-0.21, 10.23, 37.16], [-3.13, 1.97, 35.69], [1.83, 8.83, 35.79], [-3.75, 3.8, 35.85], [-2.05, 9.63, 34.33], [-1.69, 2.49, 34.46], [-0.22, 10.21, 34.42], [-3.1, 2.01, 33.1], [1.83, 8.87, 33.06], [-3.79, 3.84, 33.16], [-2.01, 9.65, 31.82], [-1.61, 2.57, 31.87], [-0.2, 10.16, 31.78]], "largest_force_eV_per_A": 0.071}, "notes_on_the_results": {"known_limit": "Against measurements of liquid metals on crystals with a gap, this method's works of separation did worse than predicting no change. They are those of ideal, clean faces, and can be many times the measured ones, above all on diamond, SiC and nitrides. A slab of a rutile whose metal atoms tend to pair can relax into the paired form, as MoO₂'s did throughout in one case. Our DFT code often warns that a k-mesh, which is shifted off Γ, lacks the crystal's symmetry. For 107 bulk crystals with that warning, the HSE06 gaps were within 0.1 eV of VASP's. Its effect on the slabs is untested.", "warnings": ["Spin–orbit coupling may close or invert PbSe's gap, so its edges may be out by a few tenths of an eV.", "The comparison with measurements had no search of the whole zone, and took every spin–orbit shift from r²SCAN, so it doesn't test how the edges of PbSe are found here."], "why_null": "Values of electron_barrier_eV, hole_barrier_eV and interface_dipole_eV that aren't known to be sound are left out."}, "run_times": ["structure search with the learned potential PET-MAD and D3 (188 atoms): 359 s on 16 vCPUs (AMD EPYC).", "r²SCAN+rVV10 potentials and edges of a bulk crystal in our DFT code (2 atoms): 4 s on 16 vCPUs (AMD EPYC).", "HSE06 band edges of a bulk crystal in our DFT code (2 atoms): 6 s on 16 vCPUs (AMD EPYC).", "r²SCAN+rVV10 relaxation of a slab in our DFT code, 3 runs (80 to 188 atoms): 41 to 911 s each on 16 vCPUs (AMD EPYC, Intel Xeon).", "r²SCAN+rVV10 single point of a slab in our DFT code (188 atoms): 793 s on 60 vCPUs (AMD EPYC).", "r²SCAN+rVV10 single point of a slab in our DFT code, 2 runs (80 to 108 atoms): 70 to 104 s each on 16 vCPUs (AMD EPYC).", "HSE06 band edges of PbSe, at listed points and over the zone, in our DFT code (2 atoms): 9 s on 16 vCPUs (Intel Xeon).", "HSE06 band edges of PbSe over the zone, without and with spin–orbit coupling, each started from r²SCAN, in our DFT code (2 atoms): 41 s on 16 vCPUs (Intel Xeon)."]}